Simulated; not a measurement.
{"subject": "Diffusion of Si along the Σ3 (111)[1-10] symmetric tilt boundary of W (bcc)", "series": ["Solutes and the host's own atoms diffusing along the Σ3 (111)[1-10] symmetric tilt boundary of W (bcc), in which the moving element changes", "Diffusion of Si along grain boundaries of W (bcc), in which the boundary changes", "Diffusion of Si along the Σ3 (111)[1-10] symmetric tilt boundary of metals, in which the host changes"], "method": "Plane-wave PAW r²SCAN, at a cutoff of 330 eV, with no spin–orbit coupling, zero-point energy, tunnelling or entropy. The periodic cell has 120 sites and one defect, 9.0 Å from its images. Its size is fixed, as are the atoms at its second boundary, 14.1 Å away. The perfect crystal's cell has 128 sites, and meshes that are about as dense. A learned potential proposed the defect's forms and the hops between them, some of several atoms at once, within about 4.5 Å of the boundary. An optimiser of ours then relaxed on r²SCAN's forces the forms that might be lowest, and the forms and saddles of the lowest routes, aiming at 0.03 eV/Å, on 6 k-points and with a Gaussian smearing of 0.25 eV. Those runs had no spin. Hops in which atoms pass from site to site in a ring round the cell were left out. Each relaxed hop was traced from end to end, in steps that move no atom by more than about 1 Å, so a short one may have no points but its ends and its top. No frequencies were calculated. Each energy is a single point on 30 k-points, with a search for lower electronic states, extrapolated from a smearing of 0.15 eV. There the program solves a few k-points and interpolates to the rest, and the search's trials take a coarser mesh. The other methods are such single points on r²SCAN's deciding structures, on 30 k-points, scaled to their own volume of W: PBEsol (330 eV, lengths × 0.9952) and RPBE (330 eV, lengths × 1.0091). Lengths, charges and moments are r²SCAN's. A route is a chain of hops that carries Si on without end, at least partly along the named direction, and its migration barrier is its highest point over that defect's lowest form. A guest and its vacancy or extra atom travel together, within about half the cell's width, so routes on which they part are left out. Each activation energy counts from the lowest state in its own cell, so where the boundary binds the mover it can have a higher one than the crystal and still carry more. An activation energy adds the cost of forming that defect from the lowest state of Si in the same cell, with the host's atoms taken from or given to the perfect crystal.", "known_errors": "In random cases without a gap, a second search, twice as hard and on another potential, changed the easiest direction's value by 0.03 eV on average (2% of the mean value), and by over 0.1 eV in 4 of 32, and the other direction's by 0.02 eV on average (1% of the mean value), and by over 0.1 eV in 3 of 32. In tests, mostly of metals' grain boundaries, a new search in a cell of about twice the area changed the easiest direction's value by 0.15 eV on average (8% of the mean value), and by over 0.1 eV in 7 of 12, and the other direction's by 0.13 eV on average (6% of the mean value), and by over 0.1 eV in 3 of 11. One ordered boundary or interface at 0 K isn't a real one, which is more disordered and has many routes.", "lab_check": "This sort missed its lab check, of activation energies in metals. Differences between guests in one metal were off by 0.41 eV, or 148% of their measured size. Differences between metals' self-diffusion were off by 0.50 eV, or 54% of their measured size. Most guests' measurements are of the triple product, which includes segregation, and were compared with the route's top over the guest in the perfect crystal. The median of three of our higher-energy boundaries stood for a polycrystal. Each was taken in its easiest direction, though a real polycrystal needs the harder ones too.", "clean_boundary": {"method": "r²SCAN", "crystal": "bcc", "sigma": 3, "disorientation_deg": 60.0, "energy_J_m2": 2.584, "excess_volume_A": 0.36, "work_of_separation_J_m2": 5.09, "roomiest_hole_radius_A": 2.16, "roomiest_hole_radius_in_the_bulk_A": 1.77, "repeat_in_coincidence_cells": 1, "found_by": "A search of 3,312 trials on interatomic potentials, ranked by the learned PET-MAD, varied the grains' slide, the boundary's number of atoms and its repeat, at the crystal's composition. r²SCAN relaxed the lowest candidates, and this is the lowest of those that ended soundly, or the simplest that ties with it. Another form lies within 3% of its energy."}, "in_the_perfect_crystal": [{"defect": "Si on a site", "searched": {"PET-MAD": {"starts": 5, "forms": 1}, "r²SCAN": {"forms": 1}}, "forms": [{"form": "A", "Si": {"neighbours_A": {"W": [2.75, 2.75, 2.75, 2.75, 2.75, 2.75, 2.75, 2.75, 3.14, 3.14, 3.14, 3.14, 3.14, 3.14]}, "next_atom_beyond_those_A": 4.48, "Voronoi_volume_A3": 15.9, "from_the_nearest_W_site_A": 0.0, "Bader_charge_e": -0.4}, "over_the_lowest_form_eV": {"r²SCAN": 0.0}}], "lowest_form_over_the_lowest_state_of_Si_here_eV": {"r²SCAN": 0.0, "PBEsol": 0.0, "RPBE": 0.0}}, {"defect": "Si in place of W, with one W vacancy", "searched": {"PET-MAD": {"starts": 25, "forms": 5, "paths": 8}, "r²SCAN": {"forms": 2, "paths": 2}}, "forms": [{"form": "A", "Si": {"neighbours_A": {"W": [2.7, 2.7, 2.7, 2.8, 2.8, 2.8, 2.91, 3.01, 3.01, 3.01, 3.26, 3.26, 3.26]}, "next_atom_beyond_those_A": 4.3, "Voronoi_volume_A3": 17.7, "from_the_nearest_W_site_A": 0.19, "Bader_charge_e": -0.38}, "emptiest_W_site_before_it_was_emptied": {"neighbours_A": {"W": [2.74, 2.74, 2.74, 2.74, 2.74, 2.74, 2.74, 2.74, 3.17, 3.17, 3.17, 3.17, 3.17, 3.17]}, "next_atom_beyond_those_A": 4.48, "Voronoi_volume_A3": 15.9}, "nearest_atom_to_that_site_now_A": 2.56, "Si_to_that_A": 2.56, "over_the_lowest_form_eV": {"r²SCAN": 0.0}}, {"form": "B", "Si": {"neighbours_A": {"W": [2.72, 2.72, 2.72, 2.72, 2.77, 2.77, 2.77, 2.77, 3.13, 3.13, 3.13, 3.13, 3.18]}, "next_atom_beyond_those_A": 4.43, "Voronoi_volume_A3": 16.1, "from_the_nearest_W_site_A": 0.04, "Bader_charge_e": -0.48}, "emptiest_W_site_before_it_was_emptied": {"neighbours_A": {"W": [2.74, 2.74, 2.74, 2.74, 2.74, 2.74, 2.74, 2.74, 3.17, 3.17, 3.17, 3.17, 3.17, 3.17]}, "next_atom_beyond_those_A": 4.48, "Voronoi_volume_A3": 15.9}, "nearest_atom_to_that_site_now_A": 2.71, "Si_to_that_A": 3.13, "over_the_lowest_form_eV": {"r²SCAN": 0.31}}], "lowest_form_over_the_lowest_state_of_Si_here_eV": {"r²SCAN": 3.23, "PBEsol": 3.13, "RPBE": 2.9}, "main_hops": [{"hop": 1, "between_forms": ["A", "A"], "atoms_that_move_A": [["Si", 2.37]], "Si_at_the_top": {"neighbours_A": {"W": [2.62, 2.62, 2.62, 2.62, 2.62, 2.62]}, "next_atom_beyond_those_A": 3.43, "Voronoi_volume_A3": 19.1, "Bader_charge_e": -0.27}, "top_over_its_two_ends_eV": {"r²SCAN": [0.36, 0.36]}, "top_over_the_lowest_form_eV": {"r²SCAN": 0.36}}, {"hop": 2, "between_forms": ["A", "B"], "atoms_that_move_A": [["W", 2.68]], "W_at_the_top": {"neighbours_A": {"W": [2.64, 2.64, 2.7, 2.72, 2.72], "Si": [2.65]}, "next_atom_beyond_those_A": 3.22, "Voronoi_volume_A3": 19.4, "Bader_charge_e": 0.14}, "top_over_its_two_ends_eV": {"r²SCAN": [2.02, 1.71]}, "top_over_the_lowest_form_eV": {"r²SCAN": 2.02}}], "lowest_route_in_any_direction": {"hops_in_a_repeat": 5, "repeat_A": 2.74, "highest_hop": 2, "migration_barrier_eV": {"r²SCAN": 2.02, "PBEsol": 1.84, "RPBE": 1.79}}}, {"defect": "Si as an interstitial, or on a site beside an interstitial W atom", "not_calculated": "The learned potential put this defect's forms, and any routes that it found, over 1 eV above another's."}], "at_the_boundary": [{"defect": "Si on a site", "searched": {"PET-MAD": {"starts": 21, "forms": 5}, "r²SCAN": {"forms": 1}}, "forms": [{"form": "A", "Si": {"height_A": 1.38, "neighbours_A": {"W": [2.43, 2.5, 2.66, 2.66, 2.66, 2.93, 2.93, 2.94, 2.95, 2.96, 2.96]}, "next_atom_beyond_those_A": 4.22, "Voronoi_volume_A3": 15.3, "from_the_nearest_W_site_A": 0.14, "Bader_charge_e": -0.56}, "over_the_lowest_form_eV": {"r²SCAN": 0.0}}], "lowest_form_over_the_lowest_state_of_Si_here_eV": {"r²SCAN": 0.29, "PBEsol": 0.24, "RPBE": 0.24}}, {"defect": "Si in place of W, with one W vacancy", "not_calculated": "The learned potential put this defect's forms, and any routes that it found, over 1 eV above another's."}, {"defect": "Si as an interstitial, or on a site beside an interstitial W atom", "searched": {"PET-MAD": {"starts": 95, "forms": 12, "paths": 72}, "r²SCAN": {"forms": 2, "paths": 1}}, "forms": [{"form": "A", "Si": {"height_A": 0.0, "neighbours_A": {"W": [2.3, 2.3, 2.63, 2.64, 2.64, 2.86, 2.86, 2.87, 2.87, 2.87, 2.87]}, "next_atom_beyond_those_A": 3.96, "Voronoi_volume_A3": 13.7, "from_the_nearest_W_site_A": 2.0, "Bader_charge_e": -0.09}, "over_the_lowest_form_eV": {"r²SCAN": 0.0}}, {"form": "B", "Si": {"height_A": 0.0, "neighbours_A": {"W": [2.63, 2.63, 2.63, 2.94, 2.94, 3.02, 3.02, 3.07, 3.08, 3.16, 3.16, 3.22, 3.22]}, "next_atom_beyond_those_A": 3.76, "Voronoi_volume_A3": 18.1, "from_the_nearest_W_site_A": 0.31, "Bader_charge_e": -0.36}, "W_atom_farthest_off_a_site": {"height_A": 0.0, "neighbours_A": {"W": [2.38, 2.38, 2.72, 2.72, 2.82, 2.83, 2.83, 2.83, 3.08, 3.08], "Si": [2.63]}, "next_atom_beyond_those_A": 3.75, "Voronoi_volume_A3": 14.5, "from_the_nearest_W_site_A": 2.02}, "Si_to_that_A": 2.63, "host_atoms_well_off_their_sites": 1, "over_the_lowest_form_eV": {"r²SCAN": 2.35}}], "lowest_form_over_the_lowest_state_of_Si_here_eV": {"r²SCAN": 0.0, "PBEsol": 0.0, "RPBE": 0.0}, "main_hops": [{"hop": 1, "between_forms": ["A", "B"], "atoms_that_move_A": [["Si", 2.48], ["W", 2.3]], "Si_at_the_top": {"height_A": 0.0, "neighbours_A": {"W": [2.53, 2.59, 2.6, 2.71, 2.71, 2.74, 2.74, 2.99, 2.99]}, "next_atom_beyond_those_A": 3.67, "Voronoi_volume_A3": 17.3, "Bader_charge_e": -0.39}, "top_over_its_two_ends_eV": {"r²SCAN": [2.43, 0.08]}, "top_over_the_lowest_form_eV": {"r²SCAN": 2.43}}], "lowest_route_along_[1-10]": {"hops_in_a_repeat": 2, "repeat_A": {"[1-10]": 2.24, "[11-2]": 3.88}, "highest_hop": 1, "migration_barrier_eV": {"r²SCAN": 2.43, "PBEsol": 2.34, "RPBE": 2.2}}, "lowest_route_along_[11-2]": {"hops_in_a_repeat": 2, "repeat_A": {"[1-10]": 2.24, "[11-2]": 3.88}, "highest_hop": 1, "migration_barrier_eV": {"r²SCAN": 2.43, "PBEsol": 2.34, "RPBE": 2.2}}}], "result": {"in the perfect crystal": {"carried_in_r²SCAN_by": "Si in place of W, with one W vacancy", "activation_energy_eV": {"r²SCAN": 5.25, "PBEsol": 4.98, "RPBE": 4.69}}, "along [1-10]": {"carried_in_r²SCAN_by": "Si as an interstitial, or on a site beside an interstitial W atom", "activation_energy_eV": {"r²SCAN": 2.43, "PBEsol": 2.34, "RPBE": 2.2}}, "along [11-2]": {"carried_in_r²SCAN_by": "Si as an interstitial, or on a site beside an interstitial W atom", "activation_energy_eV": {"r²SCAN": 2.43, "PBEsol": 2.34, "RPBE": 2.2}}, "segregation_energy_eV_negative_if_bound": {"r²SCAN": -1.65, "PBEsol": -1.4, "RPBE": -1.43}, "easiest_top_over_the_lowest_state_in_the_perfect_crystal_eV": {"r²SCAN": 0.78, "PBEsol": 0.94, "RPBE": 0.77}, "easiest_direction_less_the_perfect_crystal_eV": {"r²SCAN": -2.83, "PBEsol": -2.64, "RPBE": -2.48}, "agreement": "The methods agree on the sign. In r²SCAN, PBEsol and RPBE the activation energy is lower along the boundary. They span 0.35 eV, or 12% of the largest.", "with_the_segregation_energy_counted": {"about": "That difference plus the segregation energy is the change in the activation energy of the flux of Si, while it's dilute and in equilibrium with the perfect crystal. A strongly bound one soon fills its sites, and then gains less.", "easiest_direction_less_the_perfect_crystal_eV": {"r²SCAN": -4.47, "PBEsol": -4.04, "RPBE": -3.92}, "agreement": "The methods agree on the sign. In r²SCAN, PBEsol and RPBE that flux has a lower activation energy along the boundary. They span 0.55 eV, or 12% of the largest."}, "log10_rates": {"about": "The common logarithm of (kT/h) exp(−E/kT), per second, with that activation energy as E. The prefactor is assumed, and entropies and correlation are left out, so it may be off by a few powers of ten.", "at_100_C": {"easiest direction": {"r²SCAN": -19.9, "PBEsol": -18.7, "RPBE": -16.8, "spread": 3.1}, "perfect crystal": {"r²SCAN": -58.0, "PBEsol": -54.4, "RPBE": -50.5, "spread": 7.5}}, "at_400_C": {"easiest direction": {"r²SCAN": -5.0, "PBEsol": -4.4, "RPBE": -3.3, "spread": 1.7}, "perfect crystal": {"r²SCAN": -26.2, "PBEsol": -24.1, "RPBE": -22.0, "spread": 4.2}}}}, "structures": {"of": "Si as an interstitial, or on a site beside an interstitial W atom, at the boundary, relaxed in r²SCAN", "cell_A": [[8.9633, 0.0, 0.0], [4.4816, 7.7624, 0.0], [0.0, 0.0, 28.1601]], "boundary_at_z_A": 14.08, "symbols": "W W W W W W W W W W W W W W W W W W W W W W W W W W W W W W W W W W W W W W W W W W W W W W W W W W W W W W W W W W W W W W W W W W W W W W W W W W W W W W W W W W W W W W W W W W W W W W W W W W W W W W W W W W W W W W W W W W W W W W W W Si", "lowest_form_A": [[0.0, 0.0, 0.0], [4.48, 2.59, 1.24], [2.24, 1.29, 2.0], [2.24, 1.29, 26.16], [4.48, 2.59, 26.92], [2.24, 3.88, 0.0], [6.72, 6.47, 1.24], [4.48, 5.18, 2.0], [4.48, 5.18, 26.16], [6.72, 6.47, 26.92], [4.48, 0.0, 0.0], [8.96, 2.59, 1.24], [6.72, 1.29, 2.0], [6.72, 1.29, 26.16], [8.96, 2.59, 26.92], [6.72, 3.88, 0.0], [11.2, 6.47, 1.24], [8.96, 5.18, 2.0], [8.96, 5.18, 26.16], [11.2, 6.47, 26.92], [0.0, -0.0, 2.88], [4.48, 2.59, 3.84], [2.24, 1.29, 4.72], [0.0, -0.0, 5.63], [4.48, 2.58, 6.54], [2.24, 1.29, 7.46], [0.0, -0.0, 8.39], [4.48, 2.58, 9.21], [2.23, 1.28, 10.17], [0.0, -0.0, 11.17], [4.48, 2.58, 11.78], [2.25, 1.3, 12.82], [0.0, -0.0, 14.08], [2.25, 1.3, 15.34], [4.48, 2.58, 16.38], [0.0, -0.0, 16.99], [2.23, 1.28, 17.99], [4.48, 2.58, 18.95], [-0.0, -0.0, 19.77], [2.24, 1.29, 20.7], [4.48, 2.58, 21.62], [0.0, -0.0, 22.53], [2.24, 1.29, 23.44], [4.48, 2.59, 24.32], [0.0, -0.0, 25.28], [2.24, 3.88, 2.88], [6.72, 6.47, 3.85], [4.48, 5.18, 4.72], [2.24, 3.88, 5.63], [6.72, 6.47, 6.56], [4.48, 5.18, 7.46], [2.23, 3.88, 8.38], [6.72, 6.47, 9.3], [4.48, 5.18, 10.17], [2.21, 3.89, 11.11], [6.72, 6.46, 12.07], [4.48, 5.16, 12.82], [2.2, 3.9, 14.08], [4.48, 5.15, 15.34], [6.72, 6.46, 16.09], [2.21, 3.89, 17.05], [4.48, 5.18, 17.99], [6.72, 6.47, 18.86], [2.23, 3.88, 19.78], [4.48, 5.18, 20.7], [6.72, 6.47, 21.6], [2.24, 3.88, 22.53], [4.48, 5.18, 23.44], [6.72, 6.47, 24.31], [2.24, 3.88, 25.28], [4.48, -0.0, 2.88], [8.96, 2.58, 3.85], [6.72, 1.29, 4.72], [4.48, -0.01, 5.63], [8.96, 2.58, 6.56], [6.73, 1.29, 7.46], [4.48, -0.01, 8.38], [8.96, 2.58, 9.3], [6.73, 1.28, 10.17], [4.48, -0.04, 11.11], [8.96, 2.58, 12.07], [6.71, 1.3, 12.82], [4.48, -0.05, 14.08], [6.71, 1.3, 15.34], [8.96, 2.58, 16.09], [4.48, -0.04, 17.05], [6.73, 1.28, 17.99], [8.96, 2.58, 18.86], [4.48, -0.01, 19.78], [6.73, 1.29, 20.7], [8.96, 2.58, 21.6], [4.48, -0.01, 22.53], [6.72, 1.29, 23.44], [8.96, 2.58, 24.31], [4.48, -0.0, 25.28], [6.72, 3.88, 2.88], [11.2, 6.47, 3.85], [8.96, 5.17, 4.73], [6.72, 3.88, 5.63], [11.2, 6.47, 6.56], [8.96, 5.17, 7.46], [6.73, 3.88, 8.38], [11.21, 6.47, 9.3], [8.96, 5.17, 10.19], [6.75, 3.89, 11.11], [11.2, 6.46, 12.07], [8.96, 5.17, 12.83], [6.76, 3.9, 14.08], [8.96, 5.17, 15.33], [11.2, 6.46, 16.09], [6.75, 3.89, 17.05], [8.96, 5.17, 17.97], [11.21, 6.47, 18.86], [6.73, 3.88, 19.78], [8.96, 5.17, 20.7], [11.2, 6.47, 21.6], [6.72, 3.88, 22.53], [8.96, 5.17, 23.43], [11.2, 6.47, 24.31], [6.72, 3.88, 25.28], [4.48, 2.59, 14.08]], "top_of_the_easiest_route_A": [[0.0, 0.0, 0.0], [4.48, 2.59, 1.24], [2.24, 1.29, 2.0], [2.24, 1.29, 26.16], [4.48, 2.59, 26.92], [2.24, 3.88, 0.0], [6.72, 6.47, 1.24], [4.48, 5.18, 2.0], [4.48, 5.18, 26.16], [6.72, 6.47, 26.92], [4.48, 0.0, 0.0], [8.96, 2.59, 1.24], [6.72, 1.29, 2.0], [6.72, 1.29, 26.16], [8.96, 2.59, 26.92], [6.72, 3.88, 0.0], [11.2, 6.47, 1.24], [8.96, 5.18, 2.0], [8.96, 5.18, 26.16], [11.2, 6.47, 26.92], [0.0, -0.0, 2.88], [4.48, 2.59, 3.85], [2.24, 1.29, 4.72], [0.0, -0.0, 5.63], [4.48, 2.59, 6.55], [2.25, 1.29, 7.45], [0.0, -0.01, 8.37], [4.48, 2.59, 9.29], [2.25, 1.29, 10.16], [0.02, -0.04, 11.11], [4.53, 2.59, 12.01], [2.32, 1.24, 12.79], [0.02, 0.04, 14.08], [2.32, 1.24, 15.37], [4.53, 2.59, 16.15], [0.01, -0.04, 17.05], [2.25, 1.29, 18.0], [4.47, 2.59, 18.87], [0.0, -0.01, 19.79], [2.25, 1.29, 20.71], [4.48, 2.59, 21.61], [-0.0, -0.0, 22.53], [2.24, 1.29, 23.44], [4.48, 2.59, 24.31], [0.0, -0.0, 25.28], [2.24, 3.88, 2.88], [6.72, 6.47, 3.85], [4.48, 5.17, 4.72], [2.24, 3.88, 5.63], [6.72, 6.47, 6.55], [4.48, 5.17, 7.46], [2.25, 3.88, 8.39], [6.73, 6.48, 9.28], [4.48, 5.18, 10.18], [2.24, 3.9, 11.21], [6.73, 6.48, 12.05], [4.52, 5.21, 12.81], [0.53, 2.96, 14.08], [4.52, 5.21, 15.35], [6.73, 6.48, 16.11], [2.24, 3.89, 16.95], [4.48, 5.18, 17.98], [6.73, 6.47, 18.88], [2.25, 3.88, 19.77], [4.48, 5.17, 20.7], [6.72, 6.47, 21.61], [2.24, 3.88, 22.53], [4.48, 5.17, 23.44], [6.72, 6.47, 24.31], [2.24, 3.88, 25.28], [4.48, -0.0, 2.88], [8.96, 2.59, 3.84], [6.72, 1.29, 4.72], [4.48, -0.0, 5.63], [8.97, 2.59, 6.54], [6.72, 1.29, 7.46], [4.48, -0.0, 8.37], [8.96, 2.58, 9.21], [6.71, 1.28, 10.16], [4.51, 0.01, 11.12], [8.92, 2.57, 11.76], [6.78, 1.33, 12.82], [4.6, 0.03, 14.08], [6.78, 1.33, 15.34], [8.92, 2.57, 16.39], [4.51, 0.01, 17.04], [6.71, 1.27, 18.0], [8.96, 2.58, 18.95], [4.48, -0.0, 19.79], [6.72, 1.29, 20.7], [8.96, 2.59, 21.62], [4.48, -0.0, 22.53], [6.72, 1.29, 23.44], [8.96, 2.59, 24.32], [4.48, -0.0, 25.28], [6.72, 3.88, 2.88], [11.2, 6.47, 3.85], [8.96, 5.18, 4.72], [6.72, 3.88, 5.63], [11.2, 6.46, 6.56], [8.97, 5.18, 7.45], [6.72, 3.88, 8.36], [11.21, 6.46, 9.3], [8.97, 5.18, 10.17], [6.7, 3.92, 11.09], [11.21, 6.5, 12.07], [8.92, 5.27, 12.8], [6.75, 3.87, 14.08], [8.91, 5.27, 15.36], [11.21, 6.5, 16.09], [6.7, 3.91, 17.07], [8.97, 5.18, 17.99], [11.21, 6.46, 18.86], [6.72, 3.88, 19.8], [8.96, 5.18, 20.71], [11.2, 6.46, 21.6], [6.72, 3.88, 22.53], [8.96, 5.18, 23.44], [11.2, 6.47, 24.31], [6.72, 3.88, 25.28], [3.0, 3.53, 14.08]]}, "run_times": ["search for forms and paths on the learned potential PET-MAD, 12 runs (120 to 129 atoms): 2 to 1,376 s each on 8 vCPUs (AMD EPYC, Intel Xeon).", "search for forms and paths on the learned potential PET-MAD, 2 runs (119 to 121 atoms): 766 to 4,735 s each on 16 vCPUs (AMD EPYC).", "r²SCAN relaxations of forms, paths and saddles in the DFT code, 9 runs (120 to 128 atoms): 310 to 927 s each on 8 vCPUs (Intel Xeon).", "r²SCAN single point, with a search for lower electronic states, in the DFT code, 9 runs (120 to 128 atoms): 30 to 52 s each on one H100.", "PBEsol stresses of the perfect crystal, for its lattice, in the DFT code (1 atoms): 4 s on 16 vCPUs (AMD EPYC).", "PBEsol single point, with a search for lower electronic states, in the DFT code, 6 runs (120 to 128 atoms): 13 to 43 s each on one H100.", "RPBE stresses of the perfect crystal, for its lattice, in the DFT code (1 atoms): 5 s on 16 vCPUs (AMD EPYC).", "RPBE single point, with a search for lower electronic states, in the DFT code, 6 runs (120 to 128 atoms): 16 to 36 s each on one H100.", "r²SCAN single point, with a search for lower electronic states, in the DFT code, 2 runs (120 to 128 atoms): 241 to 453 s each on 16 vCPUs (AMD EPYC).", "PBEsol single point, with a search for lower electronic states, in the DFT code, 2 runs (120 to 128 atoms): 88 to 232 s each on 16 vCPUs (AMD EPYC).", "RPBE single point, with a search for lower electronic states, in the DFT code, 2 runs (120 to 128 atoms): 81 to 274 s each on 16 vCPUs (AMD EPYC)."]}